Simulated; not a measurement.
{"series": "added S, on bare TiN(100)", "what_changes": "the coverage", "about": "These values are gathered from the members' own records, and the series may have further members that aren't given here. A pair of members is compared in the methods that have both. The methods disagree on it if two put it in opposite orders, each by more than any stated margin, and it's otherwise too close to tell if one is within that margin. Signs are counted likewise. A percentage is null where the mean size is within the margin. Agreement between methods doesn't show that they're right.", "quantities": [{"quantity": "the mean energy of 1/2 S₂(g) → S(surface), in eV", "methods_and_checks": ["r²SCAN+rVV10, on the lowest structures that a search on learned potentials and DFT's relaxations found. A mean or a change counts from the starting surface. RPBE and rev-vdW-DF2 are single points on the r²SCAN+rVV10 structures and lattice, and of those only rev-vdW-DF2 has dispersion. The cell keeps the untreated lattice, so a modified layer can be strained. Energies have no zero-point, thermal or spin–orbit terms, and none is a barrier. These values haven't been checked against measurements."], "members": [{"member": "1.4 per nm², or 1/8 for each (1×1) cell of the unreconstructed face", "note": "Back bonds broken in the cell: 1. Added atoms that lie beneath a neighbour: 0.", "r²SCAN+rVV10": -1.77, "RPBE": -1.31, "rev-vdW-DF2": -1.5}, {"member": "2.8 per nm², or 1/4 for each (1×1) cell of the unreconstructed face", "note": "Back bonds broken in the cell: 2. Added atoms that lie beneath a neighbour: 0.", "r²SCAN+rVV10": -1.57, "RPBE": -1.11, "rev-vdW-DF2": -1.34}, {"member": "5.6 per nm², or 1/2 for each (1×1) cell of the unreconstructed face", "note": "Back bonds broken in the cell: 1. Added atoms that lie beneath a neighbour: 0. Atoms other than H, N, O, S and halogens that lie over 1.2 Å from the starting places that they best match: 1 Ti (up to 1.3 Å).", "r²SCAN+rVV10": -1.5, "RPBE": -0.96, "rev-vdW-DF2": -1.3}, {"member": "8.4 per nm², or 3/4 for each (1×1) cell of the unreconstructed face", "note": "Back bonds broken in the cell: 12. Added atoms that lie beneath a neighbour: 0. Atoms other than H, N, O, S and halogens that lie over 1.2 Å from the starting places that they best match: 4 Ti (up to 2.1 Å). Its own record lists a doubt.", "r²SCAN+rVV10": -1.41, "RPBE": -0.81, "rev-vdW-DF2": -1.15}, {"member": "11.2 per nm², or 1 for each (1×1) cell of the unreconstructed face", "note": "Back bonds broken in the cell: 16. Added atoms that lie beneath a neighbour: 0. Atoms other than H, N, O, S and halogens that lie over 1.2 Å from the starting places that they best match: 4 Ti (up to 1.9 Å). New bonds among the surface's own atoms: 4 Ti–N.", "r²SCAN+rVV10": -1.25, "RPBE": -0.67, "rev-vdW-DF2": -1.07}, {"member": "16.8 per nm², or 3/2 for each (1×1) cell of the unreconstructed face", "note": "Back bonds broken in the cell: 24. Added atoms that lie beneath a neighbour: 4. Atoms other than H, N, O, S and halogens that lie over 1.2 Å from the starting places that they best match: 8 Ti (up to 3.2 Å; 4 lifted by over 1.5 Å, and at most 2.8). With so many moved, another matching of the atoms could give far fewer broken and new bonds. Its own record lists a doubt.", "r²SCAN+rVV10": -0.94, "RPBE": -0.39, "rev-vdW-DF2": -0.79}], "agreement": {"margin": 0.03, "all methods": {"on_each_member's_sign": {"agree": 6, "disagree": 0}, "on_each_pair's_order": {"agree": 15, "disagree": 0}}, "RPBE against r²SCAN+rVV10": {"on_each_member's_sign": {"agree": 6, "disagree": 0}, "on_each_pair's_order": {"agree": 15, "disagree": 0}, "mean_difference": 0.532, "mean_absolute_difference_as_percent_of_the_mean_size": 37.8, "mean_absolute_difference_in_changes_between_members_as_percent_of_their_mean_size": 20.6}, "rev-vdW-DF2 against r²SCAN+rVV10": {"on_each_member's_sign": {"agree": 6, "disagree": 0}, "on_each_pair's_order": {"agree": 15, "disagree": 0}, "mean_difference": 0.215, "mean_absolute_difference_as_percent_of_the_mean_size": 15.3, "mean_absolute_difference_in_changes_between_members_as_percent_of_their_mean_size": 16.7}}}, {"quantity": "the change of the work function, in eV", "methods_and_checks": ["r²SCAN+rVV10, on the lowest structures that a search on learned potentials and DFT's relaxations found. A mean or a change counts from the starting surface. RPBE and rev-vdW-DF2 are single points on the r²SCAN+rVV10 structures and lattice, and of those only rev-vdW-DF2 has dispersion. The cell keeps the untreated lattice, so a modified layer can be strained. Energies have no zero-point, thermal or spin–orbit terms, and none is a barrier. These values haven't been checked against measurements. A rebuilt layer's shift of levels depends on the structure that its search ended in, which all the methods share. In 76 such layers a second search moved it by a mean 22% (0.24 eV) in r²SCAN+rVV10, and by up to 2 eV, with a change of sign. It moved 78 plain overlayers' shifts by a mean 4%, and seven of those by 0.05 to 0.5 eV."], "members": [{"member": "1.4 per nm², or 1/8 for each (1×1) cell of the unreconstructed face", "r²SCAN+rVV10": 1.86, "RPBE": 1.84, "rev-vdW-DF2": 1.66}, {"member": "2.8 per nm², or 1/4 for each (1×1) cell of the unreconstructed face", "r²SCAN+rVV10": 3.01, "RPBE": 2.96, "rev-vdW-DF2": 2.69}, {"member": "5.6 per nm², or 1/2 for each (1×1) cell of the unreconstructed face", "r²SCAN+rVV10": 3.15, "RPBE": 3.09, "rev-vdW-DF2": 2.81}, {"member": "8.4 per nm², or 3/4 for each (1×1) cell of the unreconstructed face", "note": "Its own record lists a doubt.", "r²SCAN+rVV10": 2.75, "RPBE": 2.72, "rev-vdW-DF2": 2.45}, {"member": "11.2 per nm², or 1 for each (1×1) cell of the unreconstructed face", "r²SCAN+rVV10": 3.39, "RPBE": 3.27, "rev-vdW-DF2": 3.01}, {"member": "16.8 per nm², or 3/2 for each (1×1) cell of the unreconstructed face", "note": "Its own record lists a doubt.", "r²SCAN+rVV10": 2.11, "RPBE": 2.09, "rev-vdW-DF2": 1.81}], "agreement": {"margin": 0.03, "all methods": {"on_each_member's_sign": {"agree": 6, "disagree": 0}, "on_each_pair's_order": {"agree": 15, "disagree": 0}}, "RPBE against r²SCAN+rVV10": {"on_each_member's_sign": {"agree": 6, "disagree": 0}, "on_each_pair's_order": {"agree": 15, "disagree": 0}, "mean_difference": -0.05, "mean_absolute_difference_as_percent_of_the_mean_size": 1.8, "mean_absolute_difference_in_changes_between_members_as_percent_of_their_mean_size": 5.8}, "rev-vdW-DF2 against r²SCAN+rVV10": {"on_each_member's_sign": {"agree": 6, "disagree": 0}, "on_each_pair's_order": {"agree": 15, "disagree": 0}, "mean_difference": -0.307, "mean_absolute_difference_as_percent_of_the_mean_size": 11.3, "mean_absolute_difference_in_changes_between_members_as_percent_of_their_mean_size": 9.4}}}, {"quantity": "the energy to take off TiS(g), in eV", "methods_and_checks": ["r²SCAN+rVV10. Each value is one local removal from the lowest structure that a search found, with ligands from within 5 Å. What stays behind was only relaxed, so a value is an upper bound, and can jump by several eV between members with the atom that was within reach and how well its hole heals. All the methods share those structures, so their agreement doesn't make such a jump a trend in etching. None has been checked against a measurement. RPBE and rev-vdW-DF2 are single points on the r²SCAN+rVV10 structures and lattice, and of those only rev-vdW-DF2 has dispersion. The cell keeps the untreated lattice, so a modified layer can be strained. Energies have no zero-point, thermal or spin–orbit terms, and none is a barrier."], "members": [{"member": "1.4 per nm², or 1/8 for each (1×1) cell of the unreconstructed face", "note": "Bonds cut: 4 Ti–N. It had 1 of its 1 ligand already.", "r²SCAN+rVV10": 7.5, "RPBE": 6.37, "rev-vdW-DF2": 7.52}, {"member": "2.8 per nm², or 1/4 for each (1×1) cell of the unreconstructed face", "note": "Bonds cut: 4 Ti–N. It had 1 of its 1 ligand already.", "r²SCAN+rVV10": 7.2, "RPBE": 6.06, "rev-vdW-DF2": 7.27}], "agreement": {"margin": 0.03, "all methods": {"on_each_member's_sign": {"agree": 2, "disagree": 0}, "on_each_pair's_order": {"agree": 1, "disagree": 0}}, "RPBE against r²SCAN+rVV10": {"on_each_member's_sign": {"agree": 2, "disagree": 0}, "on_each_pair's_order": {"agree": 1, "disagree": 0}, "mean_difference": -1.14, "mean_absolute_difference_as_percent_of_the_mean_size": 15.4, "mean_absolute_difference_in_changes_between_members_as_percent_of_their_mean_size": 3.3}, "rev-vdW-DF2 against r²SCAN+rVV10": {"on_each_member's_sign": {"agree": 2, "disagree": 0}, "on_each_pair's_order": {"agree": 1, "disagree": 0}, "mean_difference": 0.045, "mean_absolute_difference_as_percent_of_the_mean_size": 0.6, "mean_absolute_difference_in_changes_between_members_as_percent_of_their_mean_size": 16.7}}}, {"quantity": "the energy to take off Ti(g), in eV", "methods_and_checks": ["r²SCAN+rVV10. Each value is one local removal from the lowest structure that a search found, with ligands from within 5 Å. What stays behind was only relaxed, so a value is an upper bound, and can jump by several eV between members with the atom that was within reach and how well its hole heals. All the methods share those structures, so their agreement doesn't make such a jump a trend in etching. None has been checked against a measurement. RPBE and rev-vdW-DF2 are single points on the r²SCAN+rVV10 structures and lattice, and of those only rev-vdW-DF2 has dispersion. The cell keeps the untreated lattice, so a modified layer can be strained. Energies have no zero-point, thermal or spin–orbit terms, and none is a barrier."], "members": [{"member": "5.6 per nm², or 1/2 for each (1×1) cell of the unreconstructed face", "note": "Bonds cut: 4 Ti–S.", "r²SCAN+rVV10": 8.76, "RPBE": 8.15, "rev-vdW-DF2": 9.38}, {"member": "8.4 per nm², or 3/4 for each (1×1) cell of the unreconstructed face", "note": "Bonds cut: 2 Ti–N and 3 Ti–S. Its own record lists a doubt.", "r²SCAN+rVV10": 8.93, "RPBE": 8.18, "rev-vdW-DF2": 9.15}, {"member": "11.2 per nm², or 1 for each (1×1) cell of the unreconstructed face", "note": "Bonds cut: 3 Ti–N and 3 Ti–S.", "r²SCAN+rVV10": 10.28, "RPBE": 9.4, "rev-vdW-DF2": 10.68}, {"member": "16.8 per nm², or 3/2 for each (1×1) cell of the unreconstructed face", "note": "Bonds cut: 2 Ti–N and 3 Ti–S. Its own record lists a doubt.", "r²SCAN+rVV10": 10.71, "RPBE": 9.84, "rev-vdW-DF2": 10.9}], "agreement": {"margin": 0.03, "all methods": {"on_each_member's_sign": {"agree": 4, "disagree": 0}, "on_each_pair's_order": {"agree": 5, "disagree": 1}}, "RPBE against r²SCAN+rVV10": {"on_each_member's_sign": {"agree": 4, "disagree": 0}, "on_each_pair's_order": {"agree": 5, "disagree": 0, "too_close_to_tell": 1}, "mean_difference": -0.777, "mean_absolute_difference_as_percent_of_the_mean_size": 8.0, "mean_absolute_difference_in_changes_between_members_as_percent_of_their_mean_size": 12.9}, "rev-vdW-DF2 against r²SCAN+rVV10": {"on_each_member's_sign": {"agree": 4, "disagree": 0}, "on_each_pair's_order": {"agree": 5, "disagree": 1}, "mean_difference": 0.358, "mean_absolute_difference_as_percent_of_the_mean_size": 3.7, "mean_absolute_difference_in_changes_between_members_as_percent_of_their_mean_size": 20.4}}}]}